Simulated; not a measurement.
{"subject": "Diffusion of Y along the coincidence interface of Rh(111) with Al-terminated α-Al2O3(0001)", "series": ["Solutes and the host's own atoms diffusing along the coincidence interface of Rh(111) with Al-terminated α-Al2O3(0001), in which the moving element changes", "Diffusion of Y along interfaces of Rh (fcc), in which the liner or cap changes"], "method": "Plane-wave PAW r²SCAN, at a cutoff of 540 eV, with no spin–orbit coupling, zero-point energy, tunnelling or entropy. The periodic cell has 164 sites and one defect, 9.3 Å from its images. Its size is fixed, as are the atoms at its second interface, 15.2 Å away through the Rh and 9.7 Å on the other side. The perfect crystal's cell has 108 sites, and meshes that are about as dense. A learned potential proposed the defect's forms and the hops between them, some of several atoms at once, from 4.5 Å into the Rh, where heights are negative, to 1.0 Å beyond the interface. The guest wasn't tried on the sites of the Al2O3 or inside that, where it may lie lower. An optimiser of ours then relaxed on r²SCAN's forces the forms that might be lowest, and the forms and saddles of the lowest routes, aiming at 0.03 eV/Å, on 6 k-points and with a Gaussian smearing of 0.25 eV. Those runs had no spin. It passed by those of the host's hops that the potential, corrected by the case's DFT results, put about 0.3 eV or more under their route's top. Hops in which atoms pass from site to site in a ring round the cell were left out. Each relaxed hop was traced from end to end, in steps that move no atom by more than about 1 Å, so a short one may have no points but its ends and its top. No frequencies were calculated. Each energy is a single point on 33 k-points, with a search for lower electronic states, extrapolated from a smearing of 0.15 eV. There the program solves a few k-points and interpolates to the rest, and the search's trials take a coarser mesh. The other methods are such single points on r²SCAN's deciding structures, on 33 k-points, scaled to their own volume of Rh: PBEsol (510 eV, lengths × 0.9943) and RPBE (510 eV, lengths × 1.0142). Lengths, charges and moments are r²SCAN's. A route is a chain of hops that carries Y on without end, at least partly along the named direction, and its migration barrier is its highest point over that defect's lowest form. A guest and its vacancy or extra atom travel together, within about half the cell's width, so routes on which they part are left out. Each activation energy counts from the lowest state in its own cell, so where the interface binds the mover it can have a higher one than the crystal and still carry more. An activation energy adds the cost of forming that defect from the lowest state of Y in the same cell, with the host's atoms taken from or given to the perfect crystal.", "known_errors": "In random cases without a gap, a second search, twice as hard and on another potential, changed the easiest direction's value by 0.03 eV on average (2% of the mean value), and by over 0.1 eV in 4 of 32, and the other direction's by 0.02 eV on average (1% of the mean value), and by over 0.1 eV in 3 of 32. In tests, mostly of metals' grain boundaries, a new search in a cell of about twice the area changed the easiest direction's value by 0.15 eV on average (8% of the mean value), and by over 0.1 eV in 7 of 12, and the other direction's by 0.13 eV on average (6% of the mean value), and by over 0.1 eV in 3 of 11. One ordered boundary or interface at 0 K isn't a real one, which is more disordered and has many routes.", "lab_check": "This sort missed its lab check, of activation energies along wires' interfaces. Differences between liners or caps were off by 0.39 eV, or 128% of their measured size. Real liners and caps are often amorphous, and ours are crystals.", "clean_interface": {"method": "r²SCAN", "surface_cells_of_wire_and_partner": [3, 1], "angle_between_their_shortest_lattice_vectors_deg": 30.0, "wire_strain_percent": 0, "partner_principal_strains_percent": [-2.2, -2.2], "wire_thickness_A": 15.2, "partner_thickness_A": 9.7, "wire_atoms_in_a_full_layer": 12, "wire_atoms_added_at_the_interface": 0, "wires_outer_layers": [{"atoms": 12, "spacing_from_the_partners_first_layer_A": 1.94}], "pairs_across_the_interface": {"Rh-Al": {"shortest_A": 2.54, "within_3.16_A": {"pairs_per_nm2": 16.0, "mean_A": 2.54}}, "Rh-O": {"shortest_A": 2.33, "within_2.5_A": {"pairs_per_nm2": 16.0, "mean_A": 2.33}}}, "work_of_separation_J_m2": 1.43, "work_of_parting_one_layer_within_the_wire_J_m2": 4.7, "found_by": "learned potentials' searches over translations and the number of the wire's atoms, with the lowest forms relaxed in r²SCAN. The orientation and termination were chosen, and the interface was kept sharp.", "works_between_the_materials": "They're of this form in a slab with the oxide's far face bare, since a second interface raises them."}, "in_the_perfect_crystal": [{"defect": "Y on a site", "searched": {"PET-MAD": {"starts": 5, "forms": 1}, "r²SCAN": {"forms": 1}}, "forms": [{"form": "A", "Y": {"neighbours_A": {"Rh": [2.76, 2.76, 2.76, 2.76, 2.76, 2.76, 2.76, 2.76, 2.76, 2.76, 2.76, 2.76]}, "next_atom_beyond_those_A": 3.78, "Voronoi_volume_A3": 14.8, "from_the_nearest_Rh_site_A": 0.0, "Bader_charge_e": 1.58}, "over_the_lowest_form_eV": {"r²SCAN": 0.0}}], "lowest_form_over_the_lowest_state_of_Y_here_eV": {"r²SCAN": 0.0, "PBEsol": 0.0, "RPBE": 0.0}}, {"defect": "Y in place of Rh, with one Rh vacancy", "searched": {"PET-MAD": {"starts": 20, "forms": 4, "paths": 8}, "r²SCAN": {"forms": 2, "paths": 2}}, "forms": [{"form": "A", "Y": {"neighbours_A": {"Rh": [2.67, 2.67, 2.67, 2.67, 2.77, 2.77, 2.89, 2.89, 2.89, 2.89, 3.01]}, "next_atom_beyond_those_A": 3.52, "Voronoi_volume_A3": 16.8, "from_the_nearest_Rh_site_A": 0.33, "Bader_charge_e": 1.62}, "emptiest_Rh_site_before_it_was_emptied": {"neighbours_A": {"Rh": [2.69, 2.69, 2.69, 2.69, 2.69, 2.69, 2.69, 2.69, 2.69, 2.69, 2.69, 2.69]}, "next_atom_beyond_those_A": 3.8, "Voronoi_volume_A3": 13.7}, "nearest_atom_to_that_site_now_A": 2.36, "Y_to_that_A": 2.36, "over_the_lowest_form_eV": {"r²SCAN": 0.0}}, {"form": "B", "Y": {"neighbours_A": {"Rh": [2.75, 2.75, 2.75, 2.76, 2.76, 2.76, 2.76, 2.77, 2.77, 2.77, 2.78, 2.78]}, "next_atom_beyond_those_A": 3.77, "Voronoi_volume_A3": 14.9, "from_the_nearest_Rh_site_A": 0.02, "Bader_charge_e": 1.59}, "emptiest_Rh_site_before_it_was_emptied": {"neighbours_A": {"Rh": [2.69, 2.69, 2.69, 2.69, 2.69, 2.69, 2.69, 2.69, 2.69, 2.69, 2.69, 2.69]}, "next_atom_beyond_those_A": 3.8, "Voronoi_volume_A3": 13.7}, "nearest_atom_to_that_site_now_A": 2.59, "Y_to_that_A": 4.64, "over_the_lowest_form_eV": {"r²SCAN": 0.48}}], "lowest_form_over_the_lowest_state_of_Y_here_eV": {"r²SCAN": 1.33, "PBEsol": 1.53, "RPBE": 1.24}, "main_hops": [{"hop": 1, "between_forms": ["A", "A"], "atoms_that_move_A": [["Y", 2.03]], "Y_at_the_top": {"neighbours_A": {"Rh": [2.54, 2.54, 2.54, 2.54]}, "next_atom_beyond_those_A": 3.0, "Voronoi_volume_A3": 18.3, "Bader_charge_e": 1.64}, "top_over_its_two_ends_eV": {"r²SCAN": [0.45, 0.45]}, "top_over_the_lowest_form_eV": {"r²SCAN": 0.45}}, {"hop": 2, "between_forms": ["A", "B"], "atoms_that_move_A": [["Rh", 2.55]], "Rh_at_the_top": {"neighbours_A": {"Rh": [2.45, 2.47, 2.48, 2.48]}, "next_atom_beyond_those_A": 2.87, "Voronoi_volume_A3": 17.2, "Bader_charge_e": -0.01}, "top_over_its_two_ends_eV": {"r²SCAN": [1.8, 1.32]}, "top_over_the_lowest_form_eV": {"r²SCAN": 1.8}}], "lowest_route_in_any_direction": {"hops_in_a_repeat": 7, "repeat_A": 2.69, "highest_hop": 2, "migration_barrier_eV": {"r²SCAN": 1.8, "PBEsol": 1.94, "RPBE": 1.66}}}, {"defect": "Y as an interstitial, or on a site beside an interstitial Rh atom", "not_calculated": "The learned potential put this defect's forms, and any routes that it found, over 1 eV above another's."}], "at_the_interface": [{"defect": "Y on a site", "searched": {"PET-MAD": {"starts": 20, "forms": 4}, "r²SCAN": {"forms": 1}}, "forms": [{"form": "A", "Y": {"height_A": -0.63, "neighbours_A": {"O": [2.13]}, "next_atom_beyond_those_A": 2.74, "Voronoi_volume_A3": 15.4, "from_the_nearest_Rh_site_A": 0.35, "moment_muB": -0.0}, "host_atoms_well_off_their_sites": 1, "over_the_lowest_form_eV": {"r²SCAN": 0.0}}]}, {"defect": "Y in place of Rh, with one Rh vacancy", "searched": {"PET-MAD": {"starts": 82, "forms": 53, "paths": 141}, "r²SCAN": {"forms": 8, "paths": 8, "further_tops_looked_at": 2}}, "forms": [{"form": "A", "Y": {"height_A": -0.46, "neighbours_A": {"O": [2.16, 2.35], "Rh": [2.56, 2.59]}, "next_atom_beyond_those_A": 2.92, "Voronoi_volume_A3": 17.1, "from_the_nearest_Rh_site_A": 1.14, "Bader_charge_e": 1.89, "moment_muB": -0.0}, "emptiest_Rh_site_before_it_was_emptied": {"height_A": -0.97, "neighbours_A": {"O": [2.33], "Al": [2.54], "Rh": [2.61, 2.61, 2.62, 2.62, 2.66, 2.67, 2.71, 2.84, 2.84]}, "next_atom_beyond_those_A": 3.47, "Voronoi_volume_A3": 13.5}, "nearest_atom_to_that_site_now_A": 1.68, "Y_to_that_A": 1.68, "host_atoms_well_off_their_sites": 1, "over_the_lowest_form_eV": {"r²SCAN": 0.0}}, {"form": "B", "Y": {"height_A": -0.64, "neighbours_A": {"O": [2.13]}, "next_atom_beyond_those_A": 2.73, "Voronoi_volume_A3": 15.4, "from_the_nearest_Rh_site_A": 0.35, "Bader_charge_e": 1.76, "moment_muB": -0.0}, "emptiest_Rh_site_before_it_was_emptied": {"height_A": -0.97, "neighbours_A": {"O": [2.33], "Al": [2.54], "Rh": [2.61, 2.61, 2.62, 2.62, 2.66, 2.67, 2.71, 2.84, 2.84]}, "next_atom_beyond_those_A": 3.47, "Voronoi_volume_A3": 13.5}, "nearest_atom_to_that_site_now_A": 2.33, "Y_to_that_A": 4.57, "host_atoms_well_off_their_sites": 1, "over_the_lowest_form_eV": {"r²SCAN": 1.08}}, {"form": "C", "Y": {"height_A": -0.64, "neighbours_A": {"O": [2.13]}, "next_atom_beyond_those_A": 2.74, "Voronoi_volume_A3": 15.4, "from_the_nearest_Rh_site_A": 0.35, "Bader_charge_e": 1.76, "moment_muB": -0.0}, "emptiest_Rh_site_before_it_was_emptied": {"height_A": -0.97, "neighbours_A": {"O": [2.33], "Al": [2.54], "Rh": [2.61, 2.61, 2.62, 2.62, 2.66, 2.67, 2.71, 2.84, 2.84]}, "next_atom_beyond_those_A": 3.47, "Voronoi_volume_A3": 13.5}, "nearest_atom_to_that_site_now_A": 2.34, "Y_to_that_A": 4.61, "host_atoms_well_off_their_sites": 1, "over_the_lowest_form_eV": {"r²SCAN": 1.09}}, {"form": "D", "Y": {"height_A": -0.63, "neighbours_A": {"O": [2.12]}, "next_atom_beyond_those_A": 2.73, "Voronoi_volume_A3": 15.3, "from_the_nearest_Rh_site_A": 0.36, "Bader_charge_e": 1.76, "moment_muB": -0.0}, "emptiest_Rh_site_before_it_was_emptied": {"height_A": -0.97, "neighbours_A": {"O": [2.33], "Al": [2.54], "Rh": [2.61, 2.61, 2.62, 2.62, 2.66, 2.67, 2.71, 2.84, 2.84]}, "next_atom_beyond_those_A": 3.47, "Voronoi_volume_A3": 13.5}, "nearest_atom_to_that_site_now_A": 2.32, "Y_to_that_A": 4.56, "host_atoms_well_off_their_sites": 1, "over_the_lowest_form_eV": {"r²SCAN": 1.12}}], "main_hops": [{"hop": 1, "between_forms": ["one that isn't listed", "one that isn't listed"], "atoms_that_move_A": [["Rh", 2.51]], "Rh_at_the_top": {"height_A": -1.9, "neighbours_A": {"Rh": [2.49, 2.51, 2.54, 2.54, 2.71, 2.99, 3.03], "Al": [2.75], "Y": [2.9]}, "next_atom_beyond_those_A": 3.37, "Voronoi_volume_A3": 16.9, "Bader_charge_e": -0.27, "moment_muB": 0.12}, "top_over_the_lowest_form_eV": {"r²SCAN": 2.22}}, {"hop": 2, "between_forms": ["A", "C"], "atoms_that_move_A": [["Rh", 2.78], ["Y", 1.03]], "Y_at_the_top": {"height_A": -0.43, "neighbours_A": {"O": [2.12, 2.51], "Rh": [2.6, 2.67, 2.78]}, "next_atom_beyond_those_A": 2.9, "Voronoi_volume_A3": 16.1, "Bader_charge_e": 1.87, "moment_muB": -0.0}, "top_over_its_two_ends_eV": {"r²SCAN": [2.23, 1.15]}, "top_over_the_lowest_form_eV": {"r²SCAN": 2.23}}, {"hop": 3, "between_forms": ["D", "C"], "atoms_that_move_A": [["Rh", 2.57], ["Rh", 2.52]], "Rh_at_the_top": {"height_A": -1.04, "neighbours_A": {"Rh": [2.45, 2.48, 2.49, 2.77, 2.88], "Al": [2.67], "O": [2.74, 2.79], "Y": [2.88]}, "next_atom_beyond_those_A": 3.28, "Voronoi_volume_A3": 16.3, "Bader_charge_e": -0.11, "moment_muB": 0.03}, "top_over_its_two_ends_eV": {"r²SCAN": [1.12, 1.16]}, "top_over_the_lowest_form_eV": {"r²SCAN": 2.24}}, {"hop": 4, "between_forms": ["D", "B"], "atoms_that_move_A": [["Rh", 2.58], ["Rh", 2.52]], "Rh_at_the_top": {"height_A": -1.07, "neighbours_A": {"Rh": [2.44, 2.46, 2.5, 2.78, 2.85], "Al": [2.67], "O": [2.79, 2.86], "Y": [2.87]}, "next_atom_beyond_those_A": 3.26, "Voronoi_volume_A3": 16.4, "Bader_charge_e": -0.14, "moment_muB": 0.04}, "top_over_its_two_ends_eV": {"r²SCAN": [1.15, 1.19]}, "top_over_the_lowest_form_eV": {"r²SCAN": 2.27}}], "lowest_route_along_[-101]": {"hops_in_a_repeat": 14, "repeat_A": {"[-101]": 4.03, "[1-21]": 2.33}, "highest_hop": 4, "migration_barrier_eV": {"r²SCAN": 2.27, "PBEsol": 2.36, "RPBE": 2.03}}, "lowest_route_along_[1-21]": {"hops_in_a_repeat": 14, "repeat_A": {"[-101]": 4.03, "[1-21]": 2.33}, "highest_hop": 4, "migration_barrier_eV": {"r²SCAN": 2.27, "PBEsol": 2.36, "RPBE": 2.03}}}, {"defect": "Y as an interstitial, or on a site beside an interstitial Rh atom", "not_calculated": "The learned potential put this defect's forms, and any routes that it found, over 1 eV above another's."}], "no_result": "These searches give no activation energy along the interface, since its energies there include the clean cell's own gain.", "run_times": ["search for forms and paths on the learned potential PET-MAD, 14 runs (107 to 164 atoms): 2 to 3,439 s each on 8 vCPUs (AMD EPYC, Intel Xeon).", "search for forms and paths on the learned potential PET-MAD, 2 runs (163 to 165 atoms): 2,608 to 8,884 s each on 16 vCPUs (AMD EPYC).", "force constants on the learned potential PET-MAD, from which DFT's optimiser starts, 6 runs (163 to 164 atoms): 50 to 244 s each on 8 vCPUs (AMD EPYC, Intel Xeon).", "r²SCAN relaxations of forms, paths and saddles in the DFT code, 9 runs (163 to 164 atoms): 16 to 133 s each on one H100.", "r²SCAN single point, with a search for lower electronic states, in the DFT code, 14 runs (107 to 164 atoms): 39 to 128 s each on one H100.", "PBEsol stresses of the perfect crystal, for its lattice, in the DFT code (1 atoms): 6 s on 16 vCPUs (AMD EPYC).", "PBEsol single point, with a search for lower electronic states, in the DFT code, 8 runs (107 to 164 atoms): 22 to 31 s each on one H100.", "RPBE stresses of the perfect crystal, for its lattice, in the DFT code (1 atoms): 5 s on 16 vCPUs (AMD EPYC).", "RPBE single point, with a search for lower electronic states, in the DFT code, 8 runs (107 to 164 atoms): 24 to 47 s each on one H100.", "r²SCAN single point, with a search for lower electronic states, in the DFT code, 2 runs (108 to 164 atoms): 37 to 96 s each on one H200.", "PBEsol single point, with a search for lower electronic states, in the DFT code (164 atoms): 34 s on one H200.", "RPBE single point, with a search for lower electronic states, in the DFT code (164 atoms): 40 s on one H200.", "r²SCAN relaxations of forms, paths and saddles in the DFT code, 5 runs (107 to 108 atoms): 333 to 875 s each on 8 vCPUs (AMD EPYC 9755)."]}